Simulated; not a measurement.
{"formula": "FrLi2H3", "space_group": "Cmcm", "property": "Bader charges", "method": {"name": "r²SCAN, with Bader's analysis of the density", "program": "our DFT code", "known_error": "In our tests on over 100 crystals, our DFT code's and VASP's mean charges of an element differed by 0.01 e in the median, and by about 0.3 e at most, in perchlorates, where our DFT code's match a calculation with all the electrons."}, "notes": ["A Bader charge is not an oxidation state: in a salt it's usually smaller, and in an alloy it also counts how the atoms share the space.", "Our own script averages the atoms' charges, and gives any maximum of the density on a bond between two like atoms of a non-metal or metalloid to those atoms.", "The values leave out spin–orbit coupling.", "The remaining notes are on the crystal's structure and ground state.", "Nearly all the compounds of Fr from which the hull is built are copies of like elements' compounds, so a missing competing phase is likelier than usual.", "The gap in r²SCAN is typically 20 to 30% too narrow, by our tests."], "structure": {"cell": {"a": 8.444, "b": 10.829, "c": 4.995}, "sites": [["Fr", "4c", 0, 0.1811, 0.25], ["Li", "8e", 0.3474, 0, 0], ["H", "4c", 0, 0.5679, 0.25], ["H", "8g", 0.237, 0.9132, 0.25]], "relaxed_in": "r²SCAN", "starting_structure": "a guess, made by putting other elements into another crystal's structure, with its cell estimated from like compounds, by learned potentials and a fit to DFT's volumes"}, "values": {"mean_charges_e": {"Fr": 0.8, "Li": 0.86, "H": -0.84}, "mean_basin_volumes_Å3": {"Fr": 47.7, "Li": 3.8, "H": 19.6}}, "ground_state": {"method": "r²SCAN", "program": "our DFT code", "energy_above_hull_meV_per_atom": 31, "magnetic_order": "none"}, "run_times": {"this_property": ["Our DFT code, r²SCAN single point with Bader charges (12 atoms, 192 k-points): 20 s on 4 vCPUs (Intel Xeon)."]}}